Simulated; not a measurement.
{"series": "Wet etching by OH⁻, with 3 further water molecules: Si(SiH₃)–SiH₃, with H or F on the centre", "what_changes": "the number of F groups on the centre", "about": "These values are gathered from the members' own records, and the series may have further members that aren't given here. A pair of members is compared in the methods that have both. The methods disagree on it if two put it in opposite orders, each by more than any stated margin, and it's otherwise too close to tell if one is within that margin. Signs are counted likewise. A percentage is null where the mean size is within the margin. Agreement between methods doesn't show that they're right.", "quantities": [{"quantity": "the free-energy barrier at 25 °C, in kJ/mol, as the largest rise from the separate reactants, their complex or an intermediate", "methods_and_checks": ["Each cluster is a free molecule, whose name gives the bond that breaks after a dash, or as atoms 1 and 2 of its SMILES, and one step's rate isn't a film's etch rate. The functionals' values are def2-TZVPD single points by PySCF 2.15.1, in SMD water unless another continuum is named, on B3LYP-D4's structures, which a learned potential proposed, and with B3LYP-D4's vibrations. Any CCSD(T) is Psi4 1.11's DLPNO, with MP2's correction to the basis limit and ωB97M-V's solvation. The separate reactants are the cluster alone, and the etchant with its waters, each at 1 mol/L but for water, which is pure. Every method's barrier is along the path whose top is the lowest found by ωB97M-V, though it may start from a minimum beside that path, and every method's highest free energy is on that same path, which needn't be the lowest by the other methods. These calculations missed their check against measurements. ωB97M-V's barriers are 13 kJ/mol (17%) off on average for molecules in water, and order 49 of 53 clearly different pairs rightly, but its differences are about as far off as the measured ones are large. Against films' etch rates it's 27 kJ/mol (30%) off for Si, Ge and their compounds, and 44 (54%) too low for metals' oxides. It orders only 24 of 35 clear pairs of films rightly, and wrongly makes nitride faster than silica in dilute HF, and Ge slower than Si in H₂O₂.", "Water's own path also runs in such a bath, so a barrier above water's doesn't mean that this etchant slows the step."], "members": [{"member": "SiH₂(SiH₃)–SiH₃", "note": "Associative.", "ωB97M-V": 54.0, "PBE0-D3(BJ)": 58.5, "r²SCAN-D4": 56.4, "LC-ωPBE-D3(BJ)": 72.1, "CCSD(T)": 60.1, "ωB97M-V in C-PCM": 46.0}, {"member": "SiH(SiH₃)F–SiH₃", "note": "Associative.", "ωB97M-V": 30.0, "PBE0-D3(BJ)": 32.2, "r²SCAN-D4": 26.3, "LC-ωPBE-D3(BJ)": 36.2, "CCSD(T)": 39.2, "ωB97M-V in C-PCM": 29.7}, {"member": "Si(SiH₃)F₂–SiH₃", "note": "Associative.", "ωB97M-V": 43.4, "PBE0-D3(BJ)": 41.2, "r²SCAN-D4": 40.4, "LC-ωPBE-D3(BJ)": 59.8, "CCSD(T)": 44.6, "ωB97M-V in C-PCM": 39.7}], "agreement": {"margin": 4.0, "all methods": {"on_each_member's_sign": {"agree": 3, "disagree": 0}, "on_each_pair's_order": {"agree": 3, "disagree": 0}}, "PBE0-D3(BJ) against ωB97M-V": {"on_each_member's_sign": {"agree": 3, "disagree": 0}, "on_each_pair's_order": {"agree": 3, "disagree": 0}, "mean_difference": 1.5, "mean_absolute_difference_as_percent_of_the_mean_size": 7.0, "mean_absolute_difference_in_changes_between_members_as_percent_of_their_mean_size": 27.9}, "r²SCAN-D4 against ωB97M-V": {"on_each_member's_sign": {"agree": 3, "disagree": 0}, "on_each_pair's_order": {"agree": 3, "disagree": 0}, "mean_difference": -1.43, "mean_absolute_difference_as_percent_of_the_mean_size": 7.1, "mean_absolute_difference_in_changes_between_members_as_percent_of_their_mean_size": 25.4}, "LC-ωPBE-D3(BJ) against ωB97M-V": {"on_each_member's_sign": {"agree": 3, "disagree": 0}, "on_each_pair's_order": {"agree": 3, "disagree": 0}, "mean_difference": 13.6, "mean_absolute_difference_as_percent_of_the_mean_size": 31.9, "mean_absolute_difference_in_changes_between_members_as_percent_of_their_mean_size": 49.6}, "CCSD(T) against ωB97M-V": {"on_each_member's_sign": {"agree": 3, "disagree": 0}, "on_each_pair's_order": {"agree": 3, "disagree": 0}, "mean_difference": 5.5, "mean_absolute_difference_as_percent_of_the_mean_size": 13.0, "mean_absolute_difference_in_changes_between_members_as_percent_of_their_mean_size": 33.3}, "ωB97M-V in C-PCM against ωB97M-V": {"on_each_member's_sign": {"agree": 3, "disagree": 0}, "on_each_pair's_order": {"agree": 3, "disagree": 0}, "mean_difference": -4.0, "mean_absolute_difference_as_percent_of_the_mean_size": 9.4, "mean_absolute_difference_in_changes_between_members_as_percent_of_their_mean_size": 32.1}}}, {"quantity": "the path's highest free energy above the separate reactants at 25 °C, in kJ/mol", "methods_and_checks": ["Each cluster is a free molecule, whose name gives the bond that breaks after a dash, or as atoms 1 and 2 of its SMILES, and one step's rate isn't a film's etch rate. The functionals' values are def2-TZVPD single points by PySCF 2.15.1, in SMD water unless another continuum is named, on B3LYP-D4's structures, which a learned potential proposed, and with B3LYP-D4's vibrations. Any CCSD(T) is Psi4 1.11's DLPNO, with MP2's correction to the basis limit and ωB97M-V's solvation. The separate reactants are the cluster alone, and the etchant with its waters, each at 1 mol/L but for water, which is pure. Every method's barrier is along the path whose top is the lowest found by ωB97M-V, though it may start from a minimum beside that path, and every method's highest free energy is on that same path, which needn't be the lowest by the other methods. These calculations missed their check against measurements. ωB97M-V's barriers are 13 kJ/mol (17%) off on average for molecules in water, and order 49 of 53 clearly different pairs rightly, but its differences are about as far off as the measured ones are large. Against films' etch rates it's 27 kJ/mol (30%) off for Si, Ge and their compounds, and 44 (54%) too low for metals' oxides. It orders only 24 of 35 clear pairs of films rightly, and wrongly makes nitride faster than silica in dilute HF, and Ge slower than Si in H₂O₂.", "Water's own path also runs in such a bath, so a barrier above water's doesn't mean that this etchant slows the step."], "members": [{"member": "SiH₂(SiH₃)–SiH₃", "ωB97M-V": 54.0, "PBE0-D3(BJ)": 58.5, "r²SCAN-D4": 56.4, "LC-ωPBE-D3(BJ)": 72.1, "CCSD(T)": 60.1, "ωB97M-V in C-PCM": 46.0}, {"member": "SiH(SiH₃)F–SiH₃", "ωB97M-V": 30.0, "PBE0-D3(BJ)": 32.2, "r²SCAN-D4": 26.3, "LC-ωPBE-D3(BJ)": 32.8, "CCSD(T)": 39.2, "ωB97M-V in C-PCM": 29.7}, {"member": "Si(SiH₃)F₂–SiH₃", "ωB97M-V": 31.5, "PBE0-D3(BJ)": 37.3, "r²SCAN-D4": 28.7, "LC-ωPBE-D3(BJ)": 35.5, "CCSD(T)": 40.5, "ωB97M-V in C-PCM": 31.9}], "agreement": {"margin": 4.0, "all methods": {"on_each_member's_sign": {"agree": 3, "disagree": 0}, "on_each_pair's_order": {"agree": 2, "disagree": 0, "too_close_to_tell": 1}}, "PBE0-D3(BJ) against ωB97M-V": {"on_each_member's_sign": {"agree": 3, "disagree": 0}, "on_each_pair's_order": {"agree": 2, "disagree": 0, "too_close_to_tell": 1}, "mean_difference": 4.17, "mean_absolute_difference_as_percent_of_the_mean_size": 10.8, "mean_absolute_difference_in_changes_between_members_as_percent_of_their_mean_size": 15.0}, "r²SCAN-D4 against ωB97M-V": {"on_each_member's_sign": {"agree": 3, "disagree": 0}, "on_each_pair's_order": {"agree": 2, "disagree": 0, "too_close_to_tell": 1}, "mean_difference": -1.37, "mean_absolute_difference_as_percent_of_the_mean_size": 7.7, "mean_absolute_difference_in_changes_between_members_as_percent_of_their_mean_size": 25.4}, "LC-ωPBE-D3(BJ) against ωB97M-V": {"on_each_member's_sign": {"agree": 3, "disagree": 0}, "on_each_pair's_order": {"agree": 2, "disagree": 0, "too_close_to_tell": 1}, "mean_difference": 8.3, "mean_absolute_difference_as_percent_of_the_mean_size": 21.6, "mean_absolute_difference_in_changes_between_members_as_percent_of_their_mean_size": 63.7}, "CCSD(T) against ωB97M-V": {"on_each_member's_sign": {"agree": 3, "disagree": 0}, "on_each_pair's_order": {"agree": 2, "disagree": 0, "too_close_to_tell": 1}, "mean_difference": 8.1, "mean_absolute_difference_as_percent_of_the_mean_size": 21.0, "mean_absolute_difference_in_changes_between_members_as_percent_of_their_mean_size": 12.9}, "ωB97M-V in C-PCM against ωB97M-V": {"on_each_member's_sign": {"agree": 3, "disagree": 0}, "on_each_pair's_order": {"agree": 2, "disagree": 0, "too_close_to_tell": 1}, "mean_difference": -2.63, "mean_absolute_difference_as_percent_of_the_mean_size": 7.5, "mean_absolute_difference_in_changes_between_members_as_percent_of_their_mean_size": 35.0}}}]}